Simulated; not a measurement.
{"material": "F-43m CdTe(110) on P2₁/m Bi₂In₄S₉(001)", "family": "junctions of semiconductors and insulators", "design": {"substrate": "Bi2In4S9", "film": "CdTe", "fit": 1}, "method": "One abrupt interface between two stoichiometric slabs in vacuum, at 0 K, with the film strained to the substrate. Indices are on the axes of each space group's standard setting. Each crystal was relaxed beforehand in r²SCAN+rVV10 in VASP. The learned potential PET-MAD ranked its faces and endings, and with D3 chose the arrangement, and but for magnetic metals and some other magnets set the film's thinning and inner displacements and each slab's far face, which DFT holds as they are. r²SCAN+rVV10 in our DFT code (PAW, 480 eV, dipole correction) relaxed up to 6 Å on each side of the interface, and the same atoms of each slab alone, for up to three pairs of endings. The values are those of the pair with the highest work of separation less the cost of its two cuts, which is the potential's less what the bare slabs gain in DFT. Band edges are those of the unstrained bulk crystals in HSE06, plus any spin–orbit shift, lined up by the atoms' potentials in each slab's middle, and followed to the interface along any field there. The spin–orbit shifts of Bi₂In₄S₉ are HSE06's own, on that build. They're how far the whole zone's edges move, against the mean potential, when the coupling is turned on. The spin–orbit shifts of CdTe are from r²SCAN in VASP.", "check_against_measurements": {"summary": "The valence offsets were compared with published measurements on 103 pairs, whatever face was measured, and the conduction offsets on 40, many of them derived from measured gaps. They were 0.91 and 0.93 eV off (root mean square). Half of the valence offsets were within 0.38 eV, but 19 missed by over 1 eV, and the worst by 3.9 eV. Sorted afterwards, those with a face that is said to be made neutral by a partly filled plane, or with a warning of a field, did no better than predicting no change, and those with a gap of over 6 eV were about 1.2 eV off. The work and the dipole are unchecked. About a fifth of the library was added after this comparison: most of its magnets, ordered alloys and semimetals, every crystal of over 24 atoms, and those with Pr, Nd or a noble gas.", "properties": {"valence offset": {"bar": "missed, with a mean error in a change of 0.92 eV, against a bar of 0.35 and 1.76 for predicting no change", "least_change_taken_as_resolved": "0.95 eV"}, "conduction offset": {"bar": "missed, with a mean error in a change of 0.70 eV, against a bar of 0.35 and 1.42 for predicting no change", "least_change_taken_as_resolved": "0.95 eV"}}}, "known_limit": "Our DFT code often warns that a k-mesh, which is shifted off Γ, lacks the crystal's symmetry. For 107 bulk crystals with that warning, the HSE06 gaps were within 0.1 eV of VASP's. Its effect on the slabs is untested.", "warnings": ["Only those faces of Bi₂In₄S₉ that have small cells were tried, so it may have one of lower energy.", "Nothing tests how far the two crystals would react in time, or whether this interface could be grown. Other faces, endings or oxygen contents can give very different values."], "caution": "Some of these results are doubtful; see the notes after them.", "substrate": {"formula": "Bi2In4S9", "space_group": "P2_1/m", "lattice_lengths_A": [11.127, 3.925, 16.244], "face": "(001)", "cells_in_the_ending": 1, "outer_planes_before_relaxing": "Bi, InS₂ at 0.3 Å, S at 0.7 Å, S at 2.6 Å", "on_the_relaxed_bare_face": "each element's outermost atom lies at a depth of 0.0 Å for S, 0.4 Å for Bi and 0.9 Å for In", "hse06_gap_eV": 2.17, "r2scan_rvv10_gap_without_spin_orbit_coupling_eV": 2.06, "spin_orbit_coupling_included": true, "bare_ionisation_energy_eV": 6.29, "bare_electron_affinity_eV": 4.11}, "film": {"formula": "CdTe", "space_group": "F-43m", "lattice_lengths_A": [6.527, 6.527, 6.527], "face": "(110)", "cells_in_the_ending": 1, "outer_planes_before_relaxing": "CdTe, CdTe at 2.3 Å", "on_the_relaxed_bare_face": "each element's outermost atom lies at a depth of 0.0 Å for Te and 0.8 Å for Cd", "note": "The lattice lengths are the unstrained crystal's, and the bare levels the strained film's.", "hse06_gap_eV": 1.29, "r2scan_rvv10_gap_without_spin_orbit_coupling_eV": 1.17, "spin_orbit_coupling_included": true, "bare_ionisation_energy_eV": 5.41, "bare_electron_affinity_eV": 4.12}, "fit": "3 cells of CdTe(110) on 2 of Bi₂In₄S₉(001), with [1-1-2] along [010], in 87.3 Å² and 180 atoms; the film is strained by −1.6% and −1.8% in the plane and +1.8% along its normal", "values": {"valence_offset_eV": 1.05, "conduction_offset_eV": 0.16, "work_of_separation_J_per_m2": 0.34, "shortest_distance_across_A": 2.65, "interface_dipole_eV": 0.17, "alignment": "staggered (type II), with the lower conduction edge in Bi₂In₄S₉ and the higher valence edge in CdTe"}, "standard_errors": {}, "definitions": {"valence_offset_eV": "The film's valence edge less the substrate's.", "conduction_offset_eV": "The film's conduction edge less the substrate's.", "work_of_separation_J_per_m2": "The energy to part the interface into two relaxed slabs, with the film still strained.", "shortest_distance_across_A": "The shortest distance between an atom of the substrate and one of the film.", "interface_dipole_eV": "How far joining raises the film's levels against the substrate's, from where a common vacuum level puts them."}, "search": ["the learned potential PET-MAD, with D3's dispersion, relaxed 48 placings of 3 pairs of endings, and has a work of separation of 0.36 J/m² for this one", "Bi₂In₄S₉ ends, before relaxing and in one cell of its face, in Bi, InS₂ at 0.3 Å, S at 0.7 Å, S at 2.6 Å", "CdTe ends, before relaxing and in one cell of its face, in CdTe, CdTe at 2.3 Å"], "other_endings": ["in the same DFT with Bi₂In₄S₉ ending in S, BiS at 0.4 Å, In at 0.8 Å, S at 1.8 Å, which ranks 0.06 J/m² behind: valence offset +0.86 eV, conduction offset −0.03 eV, dipole −0.18 eV and work of separation 0.25 J/m², with a bare ionisation energy of 6.45 eV for Bi₂In₄S₉ and Cd–S nearest across (its joined cell's furthest atom, of Bi, moved 1.06 Å)", "in the same DFT with Bi₂In₄S₉ ending in Bi, S at 0.3 Å, S at 2.6 Å, InS at 3.0 Å (the cut goes through a plane of InS₂, and leaves it partly filled, with S), which ranks 0.22 J/m² behind: valence offset −0.18 eV, conduction offset −1.07 eV, dipole +0.50 eV and work of separation 0.17 J/m², with a bare ionisation energy of 4.72 eV for Bi₂In₄S₉ and Cd–S nearest across (its joined cell's furthest atom, of S, moved 1.43 Å; less sure, for states deep in a bare slab's gap, a rearranged joined cell and a rearranged bare slab)"], "bonding": "shortest distance across 2.65 Å (Cd–S, the film's atom first); contacts within 1.17 times their covalent radii and 0.7 Å of both atoms' shortest: Cd–S 2.3 per nm² at 2.65–2.81 Å, Te–In 1.1 per nm² at 3.27 Å", "structure": {"cell_A": [[7.85, 0.0, 0.0], [0.0, 11.127, 0.0], [0.0, 0.0, 69.12]], "symbols": "In S S S In S In Bi S S S S Bi In S In S S S In Bi S S In S S In S S Bi In S S S In S In Bi S S S S Bi In S In S S S In Bi S S In S S In S S Bi In S S S In S In Bi S S S S Bi In S In S S S In Bi S S In S S In S S Bi In S S S In S In Bi S S S S Bi In S In S S S In Bi S S In S S In S S Bi Cd Te Cd Te Cd Te Cd Te Cd Te Cd Te Cd Te Cd Te Cd Te Cd Te Cd Te Cd Te Cd Te Cd Te Cd Te Cd Te Cd Te Cd Te Cd Te Cd Te Cd Te Cd Te Cd Te Cd Te Cd Te Cd Te Cd Te Cd Te Cd Te Cd Te", "substrate_atoms": 120, "positions_from_the_learned_potential_A": [[1.53, 2.41, 7.57], [2.25, 0.04, 7.13], [3.44, 3.93, 7.55], [0.83, 8.09, 8.88], [0.33, 10.59, 8.78], [0.98, 1.74, 9.92], [3.09, 3.48, 10.39], [2.8, 7.76, 10.73], [2.9, 10.3, 10.96], [1.1, 5.03, 11.08], [2.94, 2.37, 12.7], [0.98, 8.26, 13.04], [0.98, 10.91, 13.22], [0.98, 3.94, 13.52], [2.94, 5.41, 14.55], [2.94, 7.96, 14.94], [2.94, 10.6, 15.02], [0.98, 2.64, 15.87], [0.98, 7.98, 16.54], [2.94, 3.93, 16.66], [0.98, 10.96, 18.42], [2.94, 5.21, 18.75], [2.94, 1.67, 18.76], [0.98, 6.85, 18.79], [2.94, 8.85, 19.14], [0.98, 10.97, 21.0], [2.94, 1.84, 21.35], [0.98, 7.02, 21.38], [0.98, 3.49, 21.4], [2.94, 8.86, 21.73], [0.98, 4.77, 23.48], [2.94, 0.72, 23.6], [2.94, 6.06, 24.27], [0.98, 9.23, 25.12], [0.98, 0.73, 25.21], [0.98, 3.29, 25.59], [2.94, 4.76, 26.62], [2.94, 8.91, 26.92], [2.94, 0.43, 27.1], [0.98, 6.32, 27.44], [2.94, 3.59, 28.9], [0.98, 9.48, 29.24], [0.98, 1.0, 29.42], [0.98, 5.15, 29.72], [2.94, 6.63, 30.75], [2.94, 9.18, 31.13], [2.94, 0.69, 31.22], [0.98, 3.85, 32.07], [0.98, 9.19, 32.74], [2.94, 5.14, 32.86], [1.03, 1.02, 34.63], [2.92, 6.42, 34.94], [2.89, 2.94, 34.94], [0.96, 8.04, 34.94], [3.03, 10.17, 35.26], [1.07, 1.0, 37.25], [2.68, 3.13, 37.49], [1.0, 8.23, 37.49], [0.59, 4.02, 38.73], [2.86, 10.08, 37.85], [5.45, 2.41, 7.57], [6.18, 0.04, 7.13], [7.36, 3.93, 7.55], [4.75, 8.09, 8.88], [4.26, 10.59, 8.78], [4.9, 1.74, 9.92], [7.01, 3.48, 10.39], [6.72, 7.76, 10.73], [6.82, 10.3, 10.96], [5.03, 5.03, 11.08], [6.87, 2.37, 12.7], [4.91, 8.26, 13.04], [4.91, 10.91, 13.22], [4.91, 3.94, 13.52], [6.87, 5.41, 14.55], [6.87, 7.96, 14.94], [6.87, 10.6, 15.02], [4.91, 2.64, 15.87], [4.91, 7.98, 16.54], [6.87, 3.93, 16.66], [4.91, 10.96, 18.42], [6.87, 5.21, 18.75], [6.87, 1.67, 18.76], [4.91, 6.85, 18.79], [6.87, 8.85, 19.14], [4.91, 10.97, 21.0], [6.87, 1.84, 21.35], [4.91, 7.02, 21.38], [4.91, 3.49, 21.4], [6.87, 8.86, 21.73], [4.91, 4.77, 23.48], [6.87, 0.72, 23.6], [6.87, 6.06, 24.27], [4.91, 9.23, 25.12], [4.91, 0.73, 25.21], [4.91, 3.29, 25.59], [6.87, 4.76, 26.62], [6.87, 8.91, 26.92], [6.87, 0.43, 27.1], [4.91, 6.32, 27.44], [6.87, 3.59, 28.9], [4.91, 9.48, 29.24], [4.91, 1.0, 29.42], [4.91, 5.15, 29.72], [6.87, 6.63, 30.75], [6.87, 9.18, 31.13], [6.87, 0.69, 31.22], [4.91, 3.85, 32.07], [4.91, 9.19, 32.74], [6.87, 5.14, 32.86], [4.94, 1.14, 34.71], [6.85, 6.42, 34.96], [6.94, 2.98, 34.98], [4.88, 8.07, 34.98], [6.85, 10.16, 35.23], [4.95, 1.24, 37.34], [6.42, 3.43, 37.41], [4.94, 8.24, 37.53], [4.44, 4.9, 37.75], [6.86, 10.04, 37.78], [0.1, 5.48, 61.16], [7.73, 2.85, 61.99], [3.56, 5.8, 59.52], [6.24, 6.69, 59.37], [7.56, 5.75, 57.08], [7.6, 2.94, 57.08], [1.02, 2.04, 54.73], [6.29, 6.65, 54.72], [7.56, 5.75, 52.38], [7.6, 2.94, 52.37], [3.63, 5.75, 50.03], [6.29, 6.65, 50.02], [7.56, 5.75, 47.68], [7.6, 2.94, 47.67], [3.63, 5.75, 45.32], [6.29, 6.65, 45.32], [7.68, 5.87, 42.96], [7.54, 3.05, 43.08], [4.24, 5.32, 40.51], [6.67, 6.65, 40.48], [2.72, 9.18, 61.16], [2.5, 6.56, 61.99], [6.18, 9.51, 59.52], [1.0, 10.4, 59.37], [2.33, 9.46, 57.08], [2.37, 6.65, 57.08], [3.63, 5.75, 54.73], [1.06, 10.36, 54.72], [2.33, 9.46, 52.38], [2.37, 6.65, 52.37], [6.25, 9.46, 50.03], [1.06, 10.36, 50.02], [2.33, 9.46, 47.68], [2.37, 6.65, 47.67], [6.25, 9.46, 45.32], [1.06, 10.36, 45.32], [2.22, 9.31, 42.93], [2.58, 6.53, 42.77], [6.49, 9.18, 41.4], [0.97, 10.58, 40.72], [5.33, 1.77, 61.16], [5.12, 10.27, 61.99], [0.95, 2.09, 59.52], [3.62, 2.98, 59.37], [4.94, 2.04, 57.08], [4.98, 10.36, 57.08], [6.25, 9.46, 54.73], [3.67, 2.94, 54.72], [4.94, 2.04, 52.38], [4.98, 10.36, 52.37], [1.02, 2.04, 50.03], [3.67, 2.94, 50.02], [4.94, 2.04, 47.68], [4.98, 10.36, 47.67], [1.02, 2.04, 45.32], [3.67, 2.94, 45.32], [4.95, 2.07, 43.01], [4.81, 10.4, 43.14], [0.99, 2.34, 40.73], [3.78, 2.57, 40.57]], "relaxed_positions_A": [[1.53, 2.41, 7.57], [2.25, 0.04, 7.13], [3.44, 3.93, 7.55], [0.83, 8.09, 8.88], [0.33, 10.59, 8.78], [0.98, 1.74, 9.92], [3.09, 3.48, 10.39], [2.8, 7.76, 10.73], [2.9, 10.3, 10.96], [1.1, 5.03, 11.08], [2.94, 2.37, 12.7], [0.98, 8.26, 13.04], [0.98, 10.91, 13.22], [0.98, 3.94, 13.52], [2.94, 5.41, 14.55], [2.94, 7.96, 14.94], [2.94, 10.6, 15.02], [0.98, 2.64, 15.87], [0.98, 7.98, 16.54], [2.94, 3.93, 16.66], [0.98, 10.96, 18.42], [2.94, 5.21, 18.75], [2.94, 1.67, 18.76], [0.98, 6.85, 18.79], [2.94, 8.85, 19.14], [0.98, 10.97, 21.0], [2.94, 1.84, 21.35], [0.98, 7.02, 21.38], [0.98, 3.49, 21.4], [2.94, 8.86, 21.73], [0.98, 4.77, 23.48], [2.94, 0.72, 23.6], [2.94, 6.06, 24.27], [0.98, 9.23, 25.12], [0.98, 0.73, 25.21], [0.98, 3.29, 25.59], [2.94, 4.76, 26.62], [2.94, 8.91, 26.92], [2.94, 0.43, 27.1], [0.98, 6.32, 27.44], [2.94, 3.59, 28.9], [0.98, 9.48, 29.24], [0.98, 1.0, 29.42], [0.98, 5.15, 29.72], [2.94, 6.63, 30.75], [2.94, 9.18, 31.13], [2.94, 0.69, 31.22], [0.98, 3.85, 32.07], [0.98, 9.19, 32.74], [2.94, 5.14, 32.86], [1.03, 1.03, 34.66], [2.91, 6.43, 34.93], [2.89, 2.95, 34.96], [0.95, 8.06, 34.95], [3.02, 10.16, 35.27], [1.07, 0.99, 37.27], [2.71, 3.11, 37.53], [1.0, 8.21, 37.51], [0.59, 4.02, 38.72], [2.85, 10.07, 37.87], [5.45, 2.41, 7.57], [6.18, 0.04, 7.13], [7.36, 3.93, 7.55], [4.75, 8.09, 8.88], [4.26, 10.59, 8.78], [4.9, 1.74, 9.92], [7.01, 3.48, 10.39], [6.72, 7.76, 10.73], [6.82, 10.3, 10.96], [5.03, 5.03, 11.08], [6.87, 2.37, 12.7], [4.91, 8.26, 13.04], [4.91, 10.91, 13.22], [4.91, 3.94, 13.52], [6.87, 5.41, 14.55], [6.87, 7.96, 14.94], [6.87, 10.6, 15.02], [4.91, 2.64, 15.87], [4.91, 7.98, 16.54], [6.87, 3.93, 16.66], [4.91, 10.96, 18.42], [6.87, 5.21, 18.75], [6.87, 1.67, 18.76], [4.91, 6.85, 18.79], [6.87, 8.85, 19.14], [4.91, 10.97, 21.0], [6.87, 1.84, 21.35], [4.91, 7.02, 21.38], [4.91, 3.49, 21.4], [6.87, 8.86, 21.73], [4.91, 4.77, 23.48], [6.87, 0.72, 23.6], [6.87, 6.06, 24.27], [4.91, 9.23, 25.12], [4.91, 0.73, 25.21], [4.91, 3.29, 25.59], [6.87, 4.76, 26.62], [6.87, 8.91, 26.92], [6.87, 0.43, 27.1], [4.91, 6.32, 27.44], [6.87, 3.59, 28.9], [4.91, 9.48, 29.24], [4.91, 1.0, 29.42], [4.91, 5.15, 29.72], [6.87, 6.63, 30.75], [6.87, 9.18, 31.13], [6.87, 0.69, 31.22], [4.91, 3.85, 32.07], [4.91, 9.19, 32.74], [6.87, 5.14, 32.86], [4.93, 1.15, 34.72], [6.84, 6.43, 34.95], [6.93, 2.99, 34.98], [4.87, 8.08, 34.99], [6.86, 10.14, 35.26], [4.96, 1.26, 37.35], [6.41, 3.46, 37.41], [4.92, 8.21, 37.54], [4.43, 4.9, 37.75], [6.85, 10.0, 37.82], [0.11, 5.49, 61.17], [7.74, 2.86, 62.0], [3.57, 5.81, 59.52], [6.24, 6.7, 59.37], [7.56, 5.76, 57.08], [7.6, 2.96, 57.08], [1.02, 2.05, 54.73], [6.3, 6.66, 54.73], [7.56, 5.76, 52.38], [7.6, 2.96, 52.38], [3.64, 5.76, 50.03], [6.3, 6.66, 50.03], [7.56, 5.76, 47.68], [7.6, 2.96, 47.68], [3.64, 5.76, 45.33], [6.3, 6.66, 45.33], [7.67, 5.89, 42.97], [7.55, 3.07, 43.08], [4.24, 5.35, 40.52], [6.67, 6.65, 40.46], [2.72, 9.2, 61.17], [2.51, 6.57, 62.0], [6.19, 9.52, 59.52], [1.01, 10.41, 59.37], [2.33, 9.47, 57.08], [2.37, 6.66, 57.08], [3.64, 5.76, 54.73], [1.06, 10.37, 54.73], [2.33, 9.47, 52.38], [2.37, 6.66, 52.38], [6.26, 9.47, 50.03], [1.06, 10.37, 50.03], [2.33, 9.47, 47.68], [2.37, 6.66, 47.68], [6.26, 9.47, 45.33], [1.06, 10.37, 45.33], [2.21, 9.3, 42.96], [2.57, 6.53, 42.77], [6.52, 9.18, 41.42], [0.98, 10.58, 40.71], [5.34, 1.78, 61.17], [5.12, 10.28, 62.0], [0.95, 2.1, 59.52], [3.63, 2.99, 59.37], [4.95, 2.05, 57.08], [4.99, 10.37, 57.08], [6.26, 9.47, 54.73], [3.68, 2.96, 54.73], [4.95, 2.05, 52.38], [4.99, 10.37, 52.38], [1.02, 2.05, 50.03], [3.68, 2.96, 50.03], [4.95, 2.05, 47.68], [4.99, 10.37, 47.68], [1.02, 2.05, 45.33], [3.68, 2.96, 45.33], [4.96, 2.06, 43.04], [4.81, 10.4, 43.14], [0.99, 2.34, 40.73], [3.79, 2.59, 40.58]], "largest_force_eV_per_A": 0.031}, "notes_on_the_results": {"warnings": ["The joined cell has rearranged, moving an atom of S in Bi₂In₄S₉ by 1.4 Å, and another search could end elsewhere.", "The comparison with measurements had no search of the whole zone, and took every spin–orbit shift from r²SCAN, so it doesn't test how the edges of Bi₂In₄S₉ are found here."]}, "run_times": ["structure search with the learned potential PET-MAD and D3 (180 atoms): 511 s on 16 vCPUs (Intel Xeon).", "r²SCAN+rVV10 potentials and edges of a bulk crystal in our DFT code, 2 runs (2 to 30 atoms): 4 to 28 s each on 16 vCPUs (AMD EPYC).", "HSE06 band edges of a bulk crystal in our DFT code (30 atoms): 12 s on 60 vCPUs (AMD EPYC).", "HSE06 band edges of a bulk crystal in our DFT code (2 atoms): 9 s on 16 vCPUs (AMD EPYC).", "r²SCAN+rVV10 relaxation of a slab in our DFT code, 7 runs (60 to 180 atoms): 23 to 620 s each on 16 vCPUs (AMD EPYC, Intel Xeon).", "r²SCAN+rVV10 single point of a slab in our DFT code, 6 runs (60 to 180 atoms): 31 to 526 s each on 16 vCPUs (AMD EPYC, Intel Xeon).", "r²SCAN+rVV10 single point of a slab in our DFT code (180 atoms): 762 s on 60 vCPUs (Intel Xeon).", "HSE06 band edges of Bi₂In₄S₉, at listed points and over the zone, in our DFT code (30 atoms): 33 s on 16 vCPUs (AMD EPYC).", "HSE06 band edges of Bi₂In₄S₉ over the zone, without and with spin–orbit coupling, each started from r²SCAN, in our DFT code (30 atoms): 1,197 s on 16 vCPUs (Intel Xeon).", "HSE06 band edges of CdTe, at listed points and over the zone, in our DFT code (2 atoms): 10 s on 16 vCPUs (AMD EPYC)."]}